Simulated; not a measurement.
{"formula": "Ba2Pt3Si5", "space_group": "Ibam", "property": "plasma frequency and Fermi velocity", "method": {"name": "r²SCAN", "program": "The DFT code and BoltzTraP2 26.3.1", "known_error": "In our tests on 28 metals, its plasma frequencies missed the measured ones by 13% in the median and were mostly too high, most of all in the magnets Fe and FeSn, at 1.7 and 2.6 times the measured."}, "notes": ["BoltzTraP2 interpolated the bands from 1718 irreducible k-points. The sums over the Fermi surface are at 300 K, without spin–orbit coupling. The plasma frequency is Drude's, unscreened. All electrons are taken to have one mean free path λ, which isn't calculated. Correlations that make electrons heavier are left out."], "structure": {"cell": {"a": 10.321, "b": 12.29, "c": 6.168}, "sites": [["Ba", "8j", 0.2411, 0.3726, 0], ["Pt", "4a", 0, 0, 0.25], ["Pt", "8j", 0.1106, 0.6302, 0], ["Si", "4b", 0.5, 0, 0.25], ["Si", "8g", 0, 0.2439, 0.25], ["Si", "8j", 0.1306, 0.1185, 0]], "relaxed_in": "r²SCAN", "starting_structure": "a guess, made by putting other elements into a known structure and scaling its cell"}, "values": {"plasma_frequency_eV": 3.04, "rms_fermi_velocity_1e5_m_per_s": 4.69, "resistivity_times_mean_free_path_1e-16_ohm_m2": 27.3, "lowest_plasma_frequency_eV": 2.56, "highest_plasma_frequency_eV": 3.29, "resistivity_times_mean_free_path_along_best_axis_1e-16_ohm_m2": 23.1, "resistivity_times_mean_free_path_along_worst_axis_1e-16_ohm_m2": 35.8}, "ground_state": {"method": "r²SCAN", "program": "dft", "energy_above_hull_meV_per_atom": 92, "magnetic_order": "none"}, "notes_on_the_results": {"notes": ["The plasma frequency is 3.29 eV along c, 3.23 along b and 2.56 along a, with a root mean square of 3.04. On their own k-mesh, these sums have 0.32 states per eV and atom at the Fermi level.", "The resistivity times λ is 23.1 × 10⁻¹⁶ Ω m² along c, 25.7 along b and 35.8 along a, with a harmonic mean of 27.3."]}, "run_times": {"this_property": ["r²SCAN single point with band energies, 10 runs (20 atoms, 144 k-points): from 12 s (bands at 51 k-points) to 2.5 min (bands at 320 k-points) on 16 vCPUs, summing to 12 min.", "BoltzTraP2, band interpolation and Boltzmann transport, 5 runs (20 atoms, 7 bands): from 3 s (51 irreducible k-points) to 16 s (1,718 irreducible k-points) on 4 vCPUs (AMD EPYC), summing to 32 s.", "Together these used 3.2 vCPU-hours."]}}